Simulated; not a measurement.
{"property": "nucleation of a metal on a surface: a small cluster, flat against heaped", "metal": "Mg", "atoms": 2, "substrate": "Si(111), with one CH₃ on each top Si atom", "series": ["Mg clusters on Si(111), with one CH₃ on each top Si atom, by the number of atoms", "Clusters of 2 atoms on Si(111), with one CH₃ on each top Si atom, by the metal", "Clusters of 2 Mg atoms, by the substrate"], "slab": "The slab was cut from the bulk crystal, with 3 bilayers and an H-capped back. The lowest bilayer and its H are held. Its cell has 99 atoms. A cluster on top may be only metastable, and bindings can't be compared between metals here.", "method": "Plane-wave PAW DFT, with a dipole correction, a 2×2 k-mesh and 0.03 eV of Gaussian smearing, from which the energies are extrapolated to none. r²SCAN+rVV10 (cutoff 510 eV) chose the structures. PBEsol (510 eV) and rev-vdW-DF2 (510 eV) relaxed those again wherever they give a value, with no wider search. All are on r²SCAN+rVV10's lattice. HSE06+D3(BJ) (510 eV) gives single points on r²SCAN+rVV10's structures. In the DFT code each final energy had a search for lower electronic states with collinear spins, which doesn't try every magnetic order. There is no spin–orbit, zero-point or thermal term, and no vibrations were calculated. The free atom is in each method's lowest state, which needn't be the real atom's.", "search": "The learned potentials PET-MAD-S v1.6.0 and PET-OMat-S v1.0.0 (with D3) and a third one relaxed 350 random, grown and altered starts, and any that split or came within 4.3 Å of its periodic image was dropped. r²SCAN+rVV10 at 450 eV on a 1×1 k-mesh shifted off Γ began to relax 9 of their low structures, and went on with 5, of which 3 had the full settings. A potential also chose some of the relaxations' steps, but every structure here ends on DFT's own forces (at most 0.06 eV/Å, or 0.08 in the other relaxed methods).", "definitions": "A cluster is heaped if an atom sits on top of others, or stands over 1.2 Å above one and clearly further from the slab, so an upright one counts. Any other is called flat, and can be tilted, puckered or even three-dimensional. Either may be a saddle. One under which a bond of the slab has parted counts apart, as reacted. Reactions, alloying and defects weren't searched for. But for their difference, the energies are of the lower of flat and heaped, and a positive binding is a gain.", "known_errors": "This method missed our own marks against measurements. In r²SCAN+rVV10, dimers' binding on metals had a median error of 47% (0.09 eV; always guessing the measured median gives 34%), too strong in 6 of 14, with the right sign in 10 of 11 changes over 0.1 eV. Lone atoms' binding, nearly all on metals, had a median error of 26% (0.53 eV; always guessing the measured median gives 15%), too strong in 21 of 26, with the right sign in 48 of 62 changes over 0.1 eV. Whether the flat cluster of six is the lower gave the observed wetting in 50 of 59 pairs, and wrongly said 'wets' in 9 and 'does not wet' in 0, while guessing that metals alone are wetted gets 50. No nitride, silica or passivated face was among these. A search of twice the effort from another seed, on 25 random pairs of this sort, ended over 0.1 eV lower for 8 of 129 structures and as much higher for 1 (by at most 1.2 eV, or 11% of that one's binding against free atoms). It found 6 forms that the first hadn't, and missed 3. With a denser mesh (and a metal one layer thicker) or a wider sheet, the binding per atom of 12 clusters of four against free atoms moved by at most 0.09 eV (2%). Heaped less flat moved by at most 0.11 eV (10% of its mean size), but for one case whose new search missed the lowest heap, by 2.0 eV.", "energies_eV": {"heaped less flat, for the whole cluster (positive if flat is lower)": {"r²SCAN+rVV10": 0.12, "PBEsol": 0.06, "rev-vdW-DF2": 0.12, "HSE06+D3(BJ)": 0.2}, "binding per atom, against lone adatoms": {"r²SCAN+rVV10": 0.08, "PBEsol": 0.09, "rev-vdW-DF2": 0.04, "HSE06+D3(BJ)": 0.09}, "binding of the last atom, against a lone adatom": {"r²SCAN+rVV10": 0.15, "PBEsol": 0.18, "rev-vdW-DF2": 0.07, "HSE06+D3(BJ)": 0.18}, "energy per atom over the bulk metal": {"r²SCAN+rVV10": 1.63, "PBEsol": 1.57, "rev-vdW-DF2": 1.22}, "binding per atom, against free atoms": {"r²SCAN+rVV10": 0.19, "PBEsol": 0.15, "rev-vdW-DF2": 0.16, "HSE06+D3(BJ)": 0.31}}, "agreement_on_the_sign": {"heaped less flat, for the whole cluster (positive if flat is lower)": "all 4 methods agree", "binding per atom, against lone adatoms": "too close to tell, as a value is within 0.04 eV of zero"}, "structures_in_r²SCAN+rVV10": {"surface_cell_ang": [[11.53, 0.0], [-5.77, 9.99]], "flat": {"shape": "a line", "raised_atoms": 0, "distances_between_neighbours_ang": [3.45], "each_atom's_nearest_in_the_slab_ang": ["H 3.44", "H 3.46"], "heights_over_the_clean_slab's_highest_atom_but_H_ang": [3.53, 3.53], "largest_move_of_a_slab_atom_but_H_ang": 0.01, "bader_charge_e": 0.09, "atoms'_Hirshfeld_moments_muB": [0.0, 0.0], "moment_of_the_cell_muB": 0.0, "highest_filled_and_lowest_empty_level_on_the_mesh_from_the_vacuum_eV": [-4.08, -2.84], "binding_within_the_cluster_lifted_off_and_frozen_eV": 0.14, "binding_of_that_frozen_cluster_to_the_slab_eV": 0.24, "distance_to_its_periodic_image_ang": 8.1, "atoms_from_its_middle_ang": ["Mg -1.72 -0.04 0.00", "Mg 1.72 0.04 0.00"], "nearest_slab_atoms_ang": ["H -1.36 1.29 -3.15", "H 0.34 -0.28 -3.15", "H 2.48 1.29 -3.15", "H -1.07 -1.35 -3.15", "H 2.77 -1.35 -3.15", "H -3.50 -0.28 -3.14", "H 0.85 1.97 -3.15"]}, "heaped": {"shape": "a line", "raised_atoms": 1, "distances_between_neighbours_ang": [3.53], "each_atom's_nearest_in_the_slab_ang": ["H 3.59", "H 6.92"], "heights_over_the_clean_slab's_highest_atom_but_H_ang": [3.65, 7.17], "largest_move_of_a_slab_atom_but_H_ang": 0.01, "bader_charge_e": 0.05, "atoms'_Hirshfeld_moments_muB": [0.0, 0.0], "moment_of_the_cell_muB": 0.0, "highest_filled_and_lowest_empty_level_on_the_mesh_from_the_vacuum_eV": [-4.01, -2.78], "binding_within_the_cluster_lifted_off_and_frozen_eV": 0.14, "binding_of_that_frozen_cluster_to_the_slab_eV": 0.13, "distance_to_its_periodic_image_ang": 11.5, "atoms_from_its_middle_ang": ["Mg 0.06 0.15 -1.76", "Mg -0.06 -0.15 1.76"], "nearest_slab_atoms_ang": ["H -1.44 -0.04 -5.02", "H 0.70 1.55 -5.02", "H 1.00 -1.10 -5.02", "H -0.92 2.24 -5.01", "H -1.23 -1.79 -5.01", "H 2.41 -0.04 -5.01"]}}, "states_in_HSE06+D3(BJ)": {"flat": {"moment_of_the_cell_muB": 0.0, "highest_filled_and_lowest_empty_level_on_the_mesh_from_the_vacuum_eV": [-4.33, -2.68]}, "heaped": {"moment_of_the_cell_muB": 0.0, "highest_filled_and_lowest_empty_level_on_the_mesh_from_the_vacuum_eV": [-4.31, -2.64]}, "clean slab": {"band_edges_from_the_vacuum_on_a_3x3_mesh_through_Gamma_eV": [-4.23, -2.56]}, "D3's_part_of_heaped_less_flat_which_can_jump_with_coordination_eV": 0.19}, "lone_adatom": {"binding_against_the_free_atom_eV": {"r²SCAN+rVV10": 0.11, "PBEsol": 0.05, "rev-vdW-DF2": 0.12, "HSE06+D3(BJ)": 0.22}, "in_r²SCAN+rVV10": {"each_atom's_nearest_in_the_slab_ang": ["H 3.52"], "heights_over_the_clean_slab's_highest_atom_but_H_ang": [3.57], "largest_move_of_a_slab_atom_but_H_ang": 0.01, "bader_charge_e": 0.05, "atoms'_Hirshfeld_moments_muB": [0.0], "moment_of_the_cell_muB": 0.0, "highest_filled_and_lowest_empty_level_on_the_mesh_from_the_vacuum_eV": [-4.03, -2.8]}}, "free_atom's_unpaired_electrons": {"r²SCAN+rVV10": 0.0, "PBEsol": 0.0, "rev-vdW-DF2": 0.0, "HSE06+D3(BJ)": 0.0}, "bulk_metal_cohesive_energy_eV": {"r²SCAN+rVV10": 1.82, "PBEsol": 1.72, "rev-vdW-DF2": 1.37}, "clean_slab_in_r²SCAN+rVV10": {"band_edges_from_the_vacuum_on_a_3x3_mesh_through_Gamma_eV": [-3.96, -2.72]}, "run_times": ["relaxations with a learned potential, and not DFT, 5 runs (100 to 101 atoms): 1 to 9 s each on one shared H100.", "search for a cluster's structures on the learned potential PET-MAD-S v1.6.0, 2 runs (100 to 101 atoms): 157 to 321 s each on 8 vCPUs (AMD EPYC, Intel Xeon).", "search for a cluster's structures on the learned potential PET-OMat-S v1.0.0, 2 runs (100 to 101 atoms): 535 to 688 s each on 8 vCPUs (Intel Xeon).", "r²SCAN+rVV10 points of a first look at a cluster, in the DFT code, 4 runs (100 to 101 atoms): 10 to 11 s each on one H100.", "r²SCAN+rVV10 points of a first look at a cluster (first steps chosen on PET-MAD-S v1.6.0, corrected to them), in the DFT code, 8 runs (100 to 101 atoms): 16 to 42 s each on one H100.", "r²SCAN+rVV10 points of a first look at a cluster (first steps chosen on PET-OMat-S v1.0.0, corrected to them), in the DFT code, 5 runs (100 to 101 atoms): 20 to 25 s each on one H100.", "r²SCAN+rVV10 points that relax a cluster, in the DFT code (101 atoms): 9 s on one H100.", "r²SCAN+rVV10 points that relax a cluster, with the search for lower states, in the DFT code, 2 runs (100 to 101 atoms): 18 s each on one H100.", "r²SCAN+rVV10 points that relax a cluster, with the search for lower states (first steps chosen on PET-MAD-S v1.6.0, corrected to them), in the DFT code, 3 runs (100 to 101 atoms): 24 to 27 s each on one H100.", "PBEsol points that relax a cluster, with the search for lower states, in the DFT code (101 atoms): 12 s on one H100.", "rev-vdW-DF2 points that relax a cluster, with the search for lower states, in the DFT code (101 atoms): 14 s on one H100.", "HSE06+D3(BJ) single point of a cluster on its slab, with the search for lower states, in the DFT code, 3 runs (100 to 101 atoms): 30 to 33 s each on one H100.", "r²SCAN+rVV10 single points of a cluster lifted off its slab, with the search for lower states, in the DFT code, 2 runs (2 atoms): 9 s each on one H100.", "PBEsol points that relax a cluster, with the search for lower states (first steps chosen on PET-MAD-S v1.6.0, corrected to them), in the DFT code, 2 runs (100 to 101 atoms): 19 s each on one H100.", "rev-vdW-DF2 points that relax a cluster, with the search for lower states (first steps chosen on PET-MAD-S v1.6.0, corrected to them), in the DFT code, 2 runs (100 to 101 atoms): 20 to 23 s each on one H100.", "r²SCAN+rVV10 relaxation of a clean slab (99 atoms): 93 s on 16 vCPUs (AMD EPYC).", "test of whether clusters break a slab's bonds, on the learned potential PET-MAD-S v1.6.0 (103 atoms): 151 s on 4 vCPUs (Intel Xeon).", "test of whether clusters break a slab's bonds, on the learned potential PET-OMat-S v1.0.0 (103 atoms): 296 s on 4 vCPUs (AMD EPYC).", "drawing of a cluster's random starts, 14 runs (100 to 105 atoms): 3 to 4 s each on 4 vCPUs (AMD EPYC, Intel Xeon).", "r²SCAN+rVV10 points that relax a cluster (first steps chosen on PET-OMat-S v1.0.0, corrected to them), in the DFT code (100 atoms): 20 s on one H100.", "PBEsol relaxation of a clean slab, 2 runs (99 atoms): 16 to 75 s each on 16 vCPUs (AMD EPYC).", "rev-vdW-DF2 relaxation of a clean slab, 2 runs (99 atoms): 27 to 80 s each on 16 vCPUs (AMD EPYC).", "r²SCAN+rVV10 single point of a clean slab, with the search for lower states, in the DFT code (99 atoms): 90 s on 16 vCPUs (AMD EPYC).", "r²SCAN+rVV10 states of a free atom in the DFT code (1 atoms): 47 s on 8 vCPUs (AMD EPYC).", "r²SCAN+rVV10 relaxation of a bulk metal in the DFT code (2 atoms): 13 s on 8 vCPUs (AMD EPYC).", "r²SCAN+rVV10 single point of a clean slab, for its band edges, in the DFT code (99 atoms): 9 s on one H200.", "PBEsol single point of a clean slab, with the search for lower states, in the DFT code (99 atoms): 69 s on 16 vCPUs (AMD EPYC).", "PBEsol states of a free atom in the DFT code (1 atoms): 8 s on 8 vCPUs (AMD EPYC).", "PBEsol relaxation of a bulk metal in the DFT code (2 atoms): 9 s on 8 vCPUs (AMD EPYC).", "rev-vdW-DF2 single point of a clean slab, with the search for lower states, in the DFT code (99 atoms): 63 s on 16 vCPUs (AMD EPYC).", "rev-vdW-DF2 states of a free atom in the DFT code (1 atoms): 17 s on 8 vCPUs (AMD EPYC).", "rev-vdW-DF2 relaxation of a bulk metal in the DFT code (2 atoms): 11 s on 8 vCPUs (AMD EPYC).", "HSE06+D3(BJ) single point of a clean slab, with the search for lower states, in the DFT code (99 atoms): 29 s on one H100.", "HSE06+D3(BJ) states of a free atom in the DFT code (1 atoms): 50 s on 8 vCPUs (AMD EPYC 9755).", "HSE06+D3(BJ) single point of a clean slab, for its band edges, in the DFT code (99 atoms): 12 s on one H200."]}